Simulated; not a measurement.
{"formula": "Th5Sb4As", "space_group": "R-3m", "property": "plasma frequency and Fermi velocity", "method": {"name": "r²SCAN+rVV10", "program": "The DFT code and BoltzTraP2 26.3.1", "known_error": "In our tests on 28 metals, its plasma frequencies missed the measured ones by 13% in the median and were mostly too high, most of all in the magnets Fe and FeSn, at 1.7 and 2.6 times the measured."}, "notes": ["BoltzTraP2 interpolated the bands from 3813 irreducible k-points. The sums over the Fermi surface are at 300 K, without spin–orbit coupling. The plasma frequency is Drude's, unscreened. All electrons are taken to have one mean free path λ, which isn't calculated. Correlations that make electrons heavier are left out."], "values": {"plasma_frequency_eV": 3.66, "rms_fermi_velocity_1e5_m_per_s": 4.67, "resistivity_times_mean_free_path_1e-16_ohm_m2": 18.4, "lowest_plasma_frequency_eV": 3.3, "highest_plasma_frequency_eV": 3.83, "resistivity_times_mean_free_path_along_best_axis_1e-16_ohm_m2": 17.2, "resistivity_times_mean_free_path_along_worst_axis_1e-16_ohm_m2": 21.6}, "structure": {"cell": {"a": 4.418, "c": 54.892}, "sites": [["Th", "3a", 0, 0, 0], ["Th", "6c", 0, 0, 0.1957], ["Th", "6c", 0, 0, 0.4016], ["Sb", "6c", 0, 0, 0.1026], ["Sb", "6c", 0, 0, 0.2991], ["As", "3b", 0, 0, 0.5]], "relaxed_in": "r²SCAN+rVV10", "starting_structure": "a guess, made by putting other elements into another crystal's structure, and relaxing or resizing it with learned potentials"}, "ground_state": {"method": "r²SCAN+rVV10", "program": "dft", "energy_above_hull_meV_per_atom": 8, "magnetic_order": "none"}, "notes_on_the_results": {"notes": ["The plasma frequency is 3.83 eV in the ab plane and 3.30 along c, with a root mean square of 3.66. On their own k-mesh, these sums have 0.73 states per eV and atom at the Fermi level.", "The resistivity times λ is 17.2 × 10⁻¹⁶ Ω m² in the ab plane and 21.6 along c, with a harmonic mean of 18.4."]}, "run_times": {"this_property": ["r²SCAN+rVV10 single point with band energies, 13 runs (10 atoms, 196 k-points): from 9 s (bands at 32 k-points) to 98 s (bands at 1,403 k-points) on 16 vCPUs (Intel Xeon), summing to 12 min.", "BoltzTraP2, band interpolation and Boltzmann transport, 5 runs (10 atoms, 8 bands): from 3 s (72 irreducible k-points) to 13 s (1,403 irreducible k-points) on 4 vCPUs (AMD EPYC), summing to 30 s.", "BoltzTraP2, band interpolation and Boltzmann transport (10 atoms, 8 bands, 3,813 irreducible k-points): 49 s on 32 vCPUs (AMD EPYC).", "Together these used 3.6 vCPU-hours."]}}